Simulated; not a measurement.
{"series": "Adsorption of water and the alcohols, ROH, on aminated monoclinic HfO₂(001), with 3.8 bridging NH₂ and 3.8 bridging OH per nm²", "what_changes": "the group R", "about": "These values are gathered from the members' own records, and the series may have further members that aren't given here. A pair of members is compared in the methods that have both. The methods disagree on it if two put it in opposite orders, each by more than any stated margin, and it's otherwise too close to tell if one is within that margin. Signs are counted likewise. A percentage is null where the mean size is within the margin. Agreement between methods doesn't show that they're right.", "quantities": [{"quantity": "adsorption energy, in eV", "methods_and_checks": ["Plane-wave PAW DFT, with one adsorbate in a periodic slab's cell. A learned potential proposed the poses, r²SCAN+rVV10 relaxed the best, and the other functionals took its lowest structure, which they relaxed again on metals and left as it was elsewhere, so another form may be lower in them. Each value is for the lowest structure found in which the adsorbate stays whole, counted from the clean slab and the free adsorbate, and is negative for binding. A member that reacted in every start, or in effect in its lowest structure, is missing. Reactions weren't searched for and no barrier was calculated, so a member with no remark on a lower product may be only metastable too. Members can also differ in their cell, as each one's coverage shows, and unlike surfaces in their slab's thickness and in how fully they're ended."], "members": [{"member": "H2O", "note": "0.9 per nm²; O bonded to the surface's Hf at 2.41 Å, hydrogen-bonded; counted from a metastable form of the clean slab; the search also met a lower product of a reaction, at -1.62 eV in r²SCAN+rVV10; its class is unchecked against measurements", "r²SCAN+rVV10": -0.89, "rev-vdW-DF2": -0.73, "RPBE-D3": -0.6, "HSE06-D3": -0.78, "ωB97M-V": -0.87}, {"member": "MeOH", "note": "0.9 per nm²; O bonded to the surface's Hf at 2.39 Å, hydrogen-bonded; counted from a metastable form of the clean slab; its class is unchecked against measurements", "r²SCAN+rVV10": -1.04, "rev-vdW-DF2": -0.88, "RPBE-D3": -0.75, "HSE06-D3": -0.95, "ωB97M-V": -1.05}, {"member": "EtOH", "note": "0.9 per nm²; O bonded to the surface's Hf at 2.37 Å, hydrogen-bonded; counted from a metastable form of the clean slab; its class is unchecked against measurements", "r²SCAN+rVV10": -1.1, "rev-vdW-DF2": -0.93, "RPBE-D3": -0.81, "HSE06-D3": -1.03, "ωB97M-V": -1.11}, {"member": "iPrOH", "note": "0.9 per nm²; O bonded to the surface's Hf at 2.38 Å, hydrogen-bonded; counted from a metastable form of the clean slab; its class is unchecked against measurements", "r²SCAN+rVV10": -1.15, "rev-vdW-DF2": -0.97, "RPBE-D3": -0.88, "HSE06-D3": -1.1, "ωB97M-V": -1.19}], "agreement": {"margin": 0.05, "all methods": {"on_each_member's_sign": {"agree": 4, "disagree": 0}, "on_each_pair's_order": {"agree": 4, "disagree": 0, "too_close_to_tell": 2}}, "rev-vdW-DF2 against r²SCAN+rVV10": {"on_each_member's_sign": {"agree": 4, "disagree": 0}, "on_each_pair's_order": {"agree": 4, "disagree": 0, "too_close_to_tell": 2}, "mean_difference": 0.168, "mean_absolute_difference_as_percent_of_the_mean_size": 16.0, "mean_absolute_difference_in_changes_between_members_as_percent_of_their_mean_size": 8.3}, "RPBE-D3 against r²SCAN+rVV10": {"on_each_member's_sign": {"agree": 4, "disagree": 0}, "on_each_pair's_order": {"agree": 5, "disagree": 0, "too_close_to_tell": 1}, "mean_difference": 0.285, "mean_absolute_difference_as_percent_of_the_mean_size": 27.3, "mean_absolute_difference_in_changes_between_members_as_percent_of_their_mean_size": 7.1}, "HSE06-D3 against r²SCAN+rVV10": {"on_each_member's_sign": {"agree": 4, "disagree": 0}, "on_each_pair's_order": {"agree": 5, "disagree": 0, "too_close_to_tell": 1}, "mean_difference": 0.08, "mean_absolute_difference_as_percent_of_the_mean_size": 7.7, "mean_absolute_difference_in_changes_between_members_as_percent_of_their_mean_size": 23.8}, "ωB97M-V against r²SCAN+rVV10": {"on_each_member's_sign": {"agree": 4, "disagree": 0}, "on_each_pair's_order": {"agree": 5, "disagree": 0, "too_close_to_tell": 1}, "mean_difference": -0.01, "mean_absolute_difference_as_percent_of_the_mean_size": 1.9, "mean_absolute_difference_in_changes_between_members_as_percent_of_their_mean_size": 21.4}}}]}